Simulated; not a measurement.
{"material": "F-43m BeS(110) on R-3 CaPtF₆(01-12)", "family": "junctions of semiconductors and insulators", "design": {"substrate": "CaPtF6", "film": "BeS", "fit": 1}, "method": "One abrupt interface between two stoichiometric slabs in vacuum, at 0 K, with the film strained to the substrate. Indices are on the axes of each space group's standard setting. Each crystal was relaxed beforehand in r²SCAN+rVV10 in VASP. The learned potential PET-MAD ranked its faces and endings, and with D3 chose the arrangement, and but for magnetic metals and some other magnets set the film's thinning and inner displacements and each slab's far face, which DFT holds as they are. r²SCAN+rVV10 in our DFT code (PAW, 480 eV, dipole correction) relaxed up to 6 Å on each side of the interface, and the same atoms of each slab alone, for up to three pairs of endings. The values are those of the pair with the highest work of separation less the cost of its two cuts, which is the potential's less what the bare slabs gain in DFT. Band edges are those of the unstrained bulk crystals in HSE06, plus any spin–orbit shift from r²SCAN in VASP, lined up by the atoms' potentials in each slab's middle, and followed to the interface along any field there.", "check_against_measurements": {"summary": "The valence offsets were compared with published measurements on 103 pairs, whatever face was measured, and the conduction offsets on 40, many of them derived from measured gaps. They were 0.91 and 0.93 eV off (root mean square). Half of the valence offsets were within 0.38 eV, but 19 missed by over 1 eV, and the worst by 3.9 eV. Sorted afterwards, those with a face that is said to be made neutral by a partly filled plane, or with a warning of a field, did no better than predicting no change, and those with a gap of over 6 eV were about 1.2 eV off. The work and the dipole are unchecked. About a fifth of the library was added after this comparison: most of its magnets, ordered alloys and semimetals, every crystal of over 24 atoms, and those with Pr, Nd or a noble gas.", "properties": {"valence offset": {"bar": "missed, with a mean error in a change of 0.92 eV, against a bar of 0.35 and 1.76 for predicting no change", "least_change_taken_as_resolved": "0.95 eV"}, "conduction offset": {"bar": "missed, with a mean error in a change of 0.70 eV, against a bar of 0.35 and 1.42 for predicting no change", "least_change_taken_as_resolved": "0.95 eV"}}}, "known_limit": "Our DFT code often warns that a k-mesh, which is shifted off Γ, lacks the crystal's symmetry. For 107 bulk crystals with that warning, the HSE06 gaps were within 0.1 eV of VASP's. Its effect on the slabs is untested.", "warnings": ["Nothing tests how far the two crystals would react in time, or whether this interface could be grown. Other faces, endings or oxygen contents can give very different values."], "substrate": {"formula": "CaPtF6", "space_group": "R-3", "lattice_lengths_A": [5.068, 5.068, 14.946], "face": "(01-12)", "cells_in_the_ending": 1, "outer_planes_before_relaxing": "F, F₂ at 1.1 Å, CaPt at 1.7 Å, F₂ at 2.4 Å", "on_the_relaxed_bare_face": "each element's outermost atom lies at a depth of 0.0 Å for F, 1.7 Å for Pt and 1.8 Å for Ca", "hse06_gap_eV": 4.65, "r2scan_rvv10_gap_without_spin_orbit_coupling_eV": 3.16, "spin_orbit_coupling_included": true, "bare_ionisation_energy_eV": 9.24, "bare_electron_affinity_eV": 4.59}, "film": {"formula": "BeS", "space_group": "F-43m", "lattice_lengths_A": [4.865, 4.865, 4.865], "face": "(110)", "cells_in_the_ending": 1, "outer_planes_before_relaxing": "BeS, BeS at 1.7 Å", "on_the_relaxed_bare_face": "each element's outermost atom lies at a depth of 0.0 Å for S and 0.5 Å for Be", "note": "The lattice lengths are the unstrained crystal's, and the bare levels the strained film's.", "hse06_gap_eV": 4.08, "r2scan_rvv10_gap_without_spin_orbit_coupling_eV": 3.53, "spin_orbit_coupling_included": false, "bare_ionisation_energy_eV": 7.3, "bare_electron_affinity_eV": 3.22}, "fit": "5 cells of BeS(110) on 3 of CaPtF₆(01-12), with [001] along [2-1-10], in 87.8 Å² and 230 atoms; the film is strained by +4.2% and +0.8% in the plane and −1.2% along its normal", "values": {"valence_offset_eV": 2.68, "conduction_offset_eV": 2.11, "work_of_separation_J_per_m2": 0.62, "shortest_distance_across_A": 1.57, "interface_dipole_eV": 0.74, "alignment": "staggered (type II), with the lower conduction edge in CaPtF₆ and the higher valence edge in BeS"}, "standard_errors": {}, "definitions": {"valence_offset_eV": "The film's valence edge less the substrate's.", "conduction_offset_eV": "The film's conduction edge less the substrate's.", "work_of_separation_J_per_m2": "The energy to part the interface into two relaxed slabs, with the film still strained.", "shortest_distance_across_A": "The shortest distance between an atom of the substrate and one of the film.", "interface_dipole_eV": "How far joining raises the film's levels against the substrate's, from where a common vacuum level puts them."}, "search": ["the learned potential PET-MAD, with D3's dispersion, relaxed 32 placings, and has a work of separation of 0.82 J/m² for this one", "CaPtF₆ ends, before relaxing and in one cell of its face, in F, F₂ at 1.1 Å, CaPt at 1.7 Å, F₂ at 2.4 Å", "BeS ends, before relaxing and in one cell of its face, in BeS, BeS at 1.7 Å"], "other_endings": [], "bonding": "shortest distance across 1.57 Å (Be–F, the film's atom first); contacts within 1.17 times their covalent radii and 0.7 Å of both atoms' shortest: Be–F 3.4 per nm² at 1.57–1.68 Å, S–Ca 3.4 per nm² at 2.92–3.21 Å", "structure": {"cell_A": [[5.068, 0.0, 0.0], [0.0, 17.332, 0.0], [0.0, 0.0, 50.4]], "symbols": "F F F Ca Pt F F F F F F Ca Pt F F F F F F Ca Pt F F F F F F Ca Pt F F F F F F Ca Pt F F F F F F Ca Pt F F F F F F Ca Pt F F F F F F Ca Pt F F F F F F Ca Pt F F F F F F Ca Pt F F F F F F Ca Pt F F F F F F Ca Pt F F F F F F Ca Pt F F F F F F Ca Pt F F F F F F Ca Pt F F F Be S Be S Be S Be S Be S Be S Be S Be S Be S Be S Be S Be S Be S Be S Be S Be S Be S Be S Be S Be S Be S Be S Be S Be S Be S Be S Be S Be S Be S Be S Be S Be S Be S Be S Be S Be S Be S Be S Be S Be S Be S Be S Be S Be S Be S Be S Be S Be S Be S Be S Be S Be S Be S Be S Be S", "substrate_atoms": 120, "positions_from_the_learned_potential_A": [[3.46, 0.22, 6.71], [1.07, 0.81, 7.78], [1.88, 3.91, 7.72], [0.14, 2.68, 8.5], [2.62, 5.6, 8.37], [3.35, 1.51, 9.01], [4.18, 4.61, 8.95], [1.78, 5.18, 10.11], [0.89, 2.33, 10.53], [3.52, 2.97, 11.56], [4.36, 0.3, 11.6], [2.53, 4.89, 12.23], [0.0, 2.0, 12.23], [0.71, 3.7, 12.85], [1.56, 1.04, 12.89], [4.21, 1.67, 13.95], [3.39, 4.55, 14.3], [0.97, 5.18, 15.36], [1.83, 2.52, 15.4], [0.0, 1.33, 16.02], [2.53, 4.22, 16.02], [3.24, 0.15, 16.63], [4.1, 3.27, 16.67], [1.68, 3.89, 17.73], [0.86, 1.0, 18.08], [3.5, 1.62, 19.14], [4.36, 4.74, 19.18], [2.52, 3.56, 19.72], [0.0, 0.67, 19.8], [0.71, 2.37, 20.42], [1.57, 5.48, 20.47], [4.24, 0.35, 21.54], [3.09, 3.18, 21.87], [0.88, 3.76, 23.26], [1.81, 1.04, 23.25], [4.82, 17.19, 23.63], [2.53, 2.81, 23.65], [3.19, 4.58, 24.13], [4.21, 1.95, 24.04], [2.22, 2.4, 25.56], [3.46, 6.0, 6.71], [1.07, 6.59, 7.78], [1.88, 9.69, 7.72], [0.14, 8.46, 8.5], [2.62, 11.38, 8.37], [3.35, 7.29, 9.01], [4.18, 10.38, 8.95], [1.78, 10.96, 10.11], [0.89, 8.1, 10.53], [3.52, 8.74, 11.56], [4.36, 6.08, 11.6], [2.53, 10.67, 12.23], [0.0, 7.78, 12.23], [0.71, 9.48, 12.85], [1.56, 6.82, 12.89], [4.21, 7.44, 13.95], [3.39, 10.33, 14.3], [0.97, 10.95, 15.36], [1.83, 8.29, 15.4], [0.0, 7.11, 16.02], [2.53, 10.0, 16.02], [3.24, 5.93, 16.63], [4.1, 9.04, 16.67], [1.68, 9.67, 17.73], [0.86, 6.78, 18.08], [3.5, 7.4, 19.14], [4.36, 10.52, 19.18], [2.51, 9.33, 19.72], [0.0, 6.44, 19.8], [0.71, 8.14, 20.43], [1.57, 11.25, 20.46], [4.28, 6.05, 21.55], [3.17, 8.59, 21.76], [0.97, 9.55, 23.01], [1.92, 6.92, 23.54], [5.03, 5.78, 23.63], [2.64, 8.74, 23.58], [3.29, 10.55, 23.69], [4.3, 7.89, 24.05], [2.29, 9.02, 25.52], [3.46, 11.77, 6.71], [1.07, 12.36, 7.78], [1.88, 15.47, 7.72], [0.14, 14.24, 8.5], [2.62, 17.16, 8.37], [3.35, 13.06, 9.01], [4.18, 16.16, 8.95], [1.78, 16.74, 10.11], [0.89, 13.88, 10.53], [3.52, 14.52, 11.56], [4.36, 11.86, 11.6], [2.53, 16.44, 12.23], [0.0, 13.55, 12.23], [0.71, 15.26, 12.85], [1.56, 12.6, 12.89], [4.21, 13.22, 13.95], [3.39, 16.11, 14.3], [0.97, 16.73, 15.36], [1.83, 14.07, 15.4], [0.0, 12.89, 16.02], [2.53, 15.78, 16.02], [3.24, 11.7, 16.63], [4.1, 14.82, 16.67], [1.68, 15.44, 17.73], [0.86, 12.55, 18.08], [3.5, 13.18, 19.14], [4.36, 16.29, 19.18], [2.54, 15.11, 19.77], [0.01, 12.22, 19.8], [0.7, 13.94, 20.41], [1.55, 17.02, 20.46], [4.29, 11.88, 21.55], [3.21, 15.31, 22.2], [0.91, 15.3, 23.44], [1.92, 12.85, 22.68], [0.26, 11.57, 23.55], [2.57, 14.33, 23.73], [3.18, 15.92, 24.72], [4.24, 13.42, 24.0], [1.99, 13.07, 25.23], [1.11, 12.8, 43.22], [0.16, 14.54, 43.69], [3.98, 14.54, 42.0], [2.73, 12.81, 41.96], [1.45, 12.81, 40.24], [0.19, 14.54, 40.26], [3.99, 14.54, 38.57], [2.73, 12.81, 38.57], [1.45, 12.81, 36.87], [0.2, 14.54, 36.87], [3.99, 14.54, 35.17], [2.73, 12.81, 35.17], [1.45, 12.81, 33.47], [0.2, 14.54, 33.47], [3.99, 14.54, 31.77], [2.73, 12.81, 31.77], [1.46, 12.79, 30.03], [0.19, 14.53, 30.1], [3.96, 14.52, 28.38], [2.72, 12.8, 28.33], [1.31, 12.9, 26.69], [0.12, 14.59, 26.75], [1.11, 16.27, 43.22], [0.16, 0.67, 43.69], [3.98, 0.67, 42.0], [2.73, 16.27, 41.96], [1.45, 16.27, 40.24], [0.19, 0.67, 40.26], [3.99, 0.67, 38.57], [2.73, 16.27, 38.57], [1.45, 16.27, 36.87], [0.2, 0.67, 36.87], [3.99, 0.67, 35.17], [2.73, 16.27, 35.17], [1.45, 16.27, 33.47], [0.2, 0.67, 33.47], [3.99, 0.67, 31.77], [2.73, 16.27, 31.77], [1.43, 16.27, 30.09], [0.17, 0.67, 30.08], [3.94, 0.68, 28.34], [2.72, 16.28, 28.41], [1.1, 16.27, 27.14], [0.13, 0.65, 26.67], [1.11, 2.4, 43.22], [0.16, 4.14, 43.69], [3.98, 4.14, 42.0], [2.73, 2.41, 41.96], [1.45, 2.41, 40.24], [0.19, 4.14, 40.26], [3.99, 4.14, 38.57], [2.73, 2.41, 38.57], [1.45, 2.41, 36.87], [0.2, 4.14, 36.87], [3.99, 4.14, 35.17], [2.73, 2.41, 35.17], [1.45, 2.41, 33.47], [0.2, 4.14, 33.47], [3.99, 4.14, 31.77], [2.73, 2.41, 31.77], [1.44, 2.4, 30.08], [0.18, 4.14, 30.09], [3.95, 4.11, 28.35], [2.69, 2.4, 28.4], [1.27, 2.42, 26.78], [0.12, 4.16, 26.67], [1.11, 5.87, 43.22], [0.16, 7.6, 43.69], [3.98, 7.61, 42.0], [2.73, 5.87, 41.96], [1.45, 5.87, 40.24], [0.19, 7.61, 40.26], [3.99, 7.61, 38.57], [2.73, 5.87, 38.57], [1.45, 5.87, 36.87], [0.2, 7.61, 36.87], [3.99, 7.61, 35.17], [2.73, 5.87, 35.17], [1.45, 5.87, 33.47], [0.2, 7.61, 33.47], [3.99, 7.61, 31.77], [2.73, 5.87, 31.77], [1.43, 5.87, 30.1], [0.19, 7.61, 30.11], [3.96, 7.62, 28.39], [2.72, 5.86, 28.43], [1.09, 5.84, 27.19], [0.14, 7.54, 26.77], [1.11, 9.34, 43.22], [0.16, 11.07, 43.69], [3.98, 11.07, 42.0], [2.73, 9.34, 41.96], [1.45, 9.34, 40.24], [0.19, 11.07, 40.26], [3.99, 11.07, 38.57], [2.73, 9.34, 38.57], [1.45, 9.34, 36.87], [0.2, 11.07, 36.87], [3.99, 11.07, 35.17], [2.73, 9.34, 35.17], [1.45, 9.34, 33.47], [0.2, 11.07, 33.47], [3.99, 11.07, 31.77], [2.73, 9.34, 31.77], [1.45, 9.36, 30.05], [0.18, 11.08, 30.05], [4.0, 11.08, 28.25], [2.73, 9.35, 28.38], [1.33, 9.26, 26.73], [0.22, 11.07, 26.57]], "relaxed_positions_A": [[3.46, 0.22, 6.71], [1.07, 0.81, 7.78], [1.88, 3.91, 7.72], [0.14, 2.68, 8.5], [2.62, 5.6, 8.37], [3.35, 1.51, 9.01], [4.18, 4.61, 8.95], [1.78, 5.18, 10.11], [0.89, 2.33, 10.53], [3.52, 2.97, 11.56], [4.36, 0.3, 11.6], [2.53, 4.89, 12.23], [0.0, 2.0, 12.23], [0.71, 3.7, 12.85], [1.56, 1.04, 12.89], [4.21, 1.67, 13.95], [3.39, 4.55, 14.3], [0.97, 5.18, 15.36], [1.83, 2.52, 15.4], [0.0, 1.33, 16.02], [2.53, 4.22, 16.02], [3.24, 0.15, 16.63], [4.1, 3.27, 16.67], [1.68, 3.89, 17.73], [0.86, 1.0, 18.08], [3.5, 1.62, 19.14], [4.36, 4.74, 19.18], [2.52, 3.56, 19.73], [0.0, 0.67, 19.8], [0.7, 2.37, 20.41], [1.58, 5.5, 20.44], [4.27, 0.33, 21.54], [3.05, 3.16, 21.81], [0.86, 3.79, 23.22], [1.78, 1.05, 23.23], [4.83, 17.19, 23.72], [2.51, 2.83, 23.61], [3.16, 4.59, 24.05], [4.19, 1.95, 23.94], [2.25, 2.42, 25.5], [3.46, 6.0, 6.71], [1.07, 6.59, 7.78], [1.88, 9.69, 7.72], [0.14, 8.46, 8.5], [2.62, 11.38, 8.37], [3.35, 7.29, 9.01], [4.18, 10.38, 8.95], [1.78, 10.96, 10.11], [0.89, 8.1, 10.53], [3.52, 8.74, 11.56], [4.36, 6.08, 11.6], [2.53, 10.67, 12.23], [0.0, 7.78, 12.23], [0.71, 9.48, 12.85], [1.56, 6.82, 12.89], [4.21, 7.44, 13.95], [3.39, 10.33, 14.3], [0.97, 10.95, 15.36], [1.83, 8.29, 15.4], [0.0, 7.11, 16.02], [2.53, 10.0, 16.02], [3.24, 5.93, 16.63], [4.1, 9.04, 16.67], [1.68, 9.67, 17.73], [0.86, 6.78, 18.08], [3.5, 7.4, 19.14], [4.36, 10.52, 19.18], [2.52, 9.32, 19.74], [0.0, 6.44, 19.81], [0.69, 8.14, 20.41], [1.57, 11.26, 20.41], [4.34, 6.05, 21.58], [3.14, 8.56, 21.7], [0.97, 9.6, 22.97], [1.9, 6.95, 23.51], [5.04, 5.79, 23.8], [2.63, 8.76, 23.53], [3.31, 10.57, 23.58], [4.29, 7.91, 23.97], [2.33, 9.06, 25.45], [3.46, 11.77, 6.71], [1.07, 12.36, 7.78], [1.88, 15.47, 7.72], [0.14, 14.24, 8.5], [2.62, 17.16, 8.37], [3.35, 13.06, 9.01], [4.18, 16.16, 8.95], [1.78, 16.74, 10.11], [0.89, 13.88, 10.53], [3.52, 14.52, 11.56], [4.36, 11.86, 11.6], [2.53, 16.44, 12.23], [0.0, 13.55, 12.23], [0.71, 15.26, 12.85], [1.56, 12.6, 12.89], [4.21, 13.22, 13.95], [3.39, 16.11, 14.3], [0.97, 16.73, 15.36], [1.83, 14.07, 15.4], [0.0, 12.89, 16.02], [2.53, 15.78, 16.02], [3.24, 11.7, 16.63], [4.1, 14.82, 16.67], [1.68, 15.44, 17.73], [0.86, 12.55, 18.08], [3.5, 13.18, 19.14], [4.36, 16.29, 19.18], [2.55, 15.11, 19.81], [0.01, 12.22, 19.79], [0.69, 13.95, 20.38], [1.56, 17.04, 20.44], [4.3, 11.87, 21.53], [3.17, 15.26, 22.1], [0.86, 15.29, 23.31], [1.87, 12.83, 22.59], [0.26, 11.58, 23.63], [2.51, 14.32, 23.64], [3.1, 15.91, 24.62], [4.18, 13.42, 23.91], [1.93, 13.06, 25.11], [1.09, 12.82, 43.16], [0.14, 14.55, 43.64], [3.96, 14.55, 41.94], [2.71, 12.82, 41.9], [1.43, 12.82, 40.18], [0.17, 14.55, 40.21], [3.97, 14.55, 38.51], [2.71, 12.82, 38.51], [1.43, 12.82, 36.81], [0.18, 14.55, 36.81], [3.97, 14.55, 35.11], [2.71, 12.82, 35.11], [1.43, 12.82, 33.41], [0.18, 14.55, 33.41], [3.97, 14.55, 31.71], [2.71, 12.82, 31.71], [1.45, 12.81, 29.99], [0.17, 14.55, 30.03], [3.96, 14.54, 28.31], [2.72, 12.82, 28.25], [1.3, 12.92, 26.66], [0.12, 14.62, 26.64], [1.09, 16.28, 43.16], [0.14, 0.68, 43.64], [3.96, 0.69, 41.94], [2.71, 16.29, 41.9], [1.43, 16.29, 40.18], [0.17, 0.69, 40.21], [3.97, 0.69, 38.51], [2.71, 16.29, 38.51], [1.43, 16.29, 36.81], [0.18, 0.69, 36.81], [3.97, 0.69, 35.11], [2.71, 16.29, 35.11], [1.43, 16.29, 33.41], [0.18, 0.69, 33.41], [3.97, 0.69, 31.71], [2.71, 16.29, 31.71], [1.42, 16.28, 30.05], [0.16, 0.69, 30.01], [3.94, 0.7, 28.29], [2.72, 16.29, 28.35], [1.13, 16.29, 27.09], [0.15, 0.66, 26.59], [1.09, 2.42, 43.16], [0.14, 4.15, 43.64], [3.96, 4.15, 41.94], [2.71, 2.42, 41.9], [1.43, 2.42, 40.18], [0.17, 4.15, 40.21], [3.97, 4.15, 38.51], [2.71, 2.42, 38.51], [1.43, 2.42, 36.81], [0.18, 4.15, 36.81], [3.97, 4.15, 35.11], [2.71, 2.42, 35.11], [1.43, 2.42, 33.41], [0.18, 4.15, 33.41], [3.97, 4.15, 31.71], [2.71, 2.42, 31.71], [1.43, 2.42, 30.03], [0.17, 4.15, 30.02], [3.95, 4.13, 28.29], [2.7, 2.42, 28.33], [1.28, 2.44, 26.74], [0.14, 4.19, 26.58], [1.09, 5.88, 43.16], [0.14, 7.62, 43.64], [3.96, 7.62, 41.94], [2.71, 5.89, 41.9], [1.43, 5.89, 40.18], [0.17, 7.62, 40.21], [3.97, 7.62, 38.51], [2.71, 5.89, 38.51], [1.43, 5.89, 36.81], [0.18, 7.62, 36.81], [3.97, 7.62, 35.11], [2.71, 5.89, 35.11], [1.43, 5.89, 33.41], [0.18, 7.62, 33.41], [3.97, 7.62, 31.71], [2.71, 5.89, 31.71], [1.42, 5.89, 30.06], [0.18, 7.63, 30.03], [3.96, 7.64, 28.32], [2.73, 5.88, 28.36], [1.12, 5.86, 27.15], [0.16, 7.54, 26.66], [1.09, 9.35, 43.16], [0.14, 11.08, 43.64], [3.96, 11.09, 41.94], [2.71, 9.35, 41.9], [1.43, 9.35, 40.18], [0.17, 11.09, 40.21], [3.97, 11.09, 38.51], [2.71, 9.35, 38.51], [1.43, 9.35, 36.81], [0.18, 11.09, 36.81], [3.97, 11.09, 35.11], [2.71, 9.35, 35.11], [1.43, 9.35, 33.41], [0.18, 11.09, 33.41], [3.97, 11.09, 31.71], [2.71, 9.35, 31.71], [1.44, 9.37, 30.01], [0.17, 11.09, 29.98], [3.99, 11.09, 28.21], [2.73, 9.36, 28.31], [1.34, 9.28, 26.69], [0.22, 11.08, 26.51]], "largest_force_eV_per_A": 0.076}, "run_times": ["structure search with the learned potential PET-MAD and D3 (230 atoms): 775 s on 16 vCPUs (AMD EPYC).", "r²SCAN+rVV10 potentials and edges of a bulk crystal in our DFT code, 2 runs (2 to 8 atoms): 4 to 10 s each on 16 vCPUs (AMD EPYC, Intel Xeon).", "HSE06 band edges of a bulk crystal in our DFT code, 2 runs (2 to 8 atoms): 6 to 7 s each on 16 vCPUs (AMD EPYC).", "r²SCAN+rVV10 relaxation of a slab in our DFT code, 3 runs (110 to 230 atoms): 126 to 2,397 s each on 16 vCPUs (Intel Xeon).", "r²SCAN+rVV10 single point of a slab in our DFT code, 3 runs (110 to 230 atoms): 35 to 376 s each on 16 vCPUs (Intel Xeon)."]}